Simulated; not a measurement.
{"reaction": "SiH3N(CH3)2 + HBr → SiH3Br + HN(CH3)2", "what": "Protolysis in the gas: the Br of HBr takes the place of N(CH3)2 on Si, and that leaves with its H.", "about": "One reaction of two uncharged molecules in the gas. The first is a precursor for atomic layer or chemical vapour deposition, a fragment of one or the product of its earlier exchanges, and the other a co-reactant, etchant, by-product or radical that it may meet. Such reactions run where doses overlap, and are only analogues of those on a surface. The reaction was listed by rule, so the same pair may react faster in another way, and its molecules may never have been made. Each is taken as a monomer, though some, such as BH3 and many of Al's, dimerise. Formulas show which atoms are joined, and no multiple bonds.", "method": {"program": "PySCF 2.15.1, in Gaussian basis sets with density fitting. Elements beyond Kr have scalar-relativistic core potentials, and lighter ones no relativity.", "search": "The learned potential OrbMol-v2 searched each molecule's shapes, conformers and spins. It sought the path from random guesses with the bonds half made, and by drawing the free molecules together, and followed each saddle down on both sides. Isomers of one complex are taken to interconvert freely.", "structures": "The lowest few forms of each molecule and the lowest path's saddles were relaxed in ωB97X-D3(BJ), in def2-TZVP with def2-SVP on C and H. So were that path's intermediates, and the reactants' complex and the deepest one where the potential binds them by over 34 kJ/mol, in one whole spin. That functional also gave the harmonic vibrations (by finite differences), the dipoles, the Mayer bond orders and the Hirshfeld charges, whose free atoms are spherical, spin-restricted Hartree–Fock ones.", "energies": "Single points on those structures in def2-TZVPD, with no counterpoise correction. ωB97M-V is the main method, and each molecule has the spin that is lowest in it. Open shells are unrestricted, and so is a singlet saddle, pair's complex or molecule with a partly filled d shell, where ωB97X-D3(BJ) finds that lower. Those states were tested for stability only in that functional, from which the others start. The d⁰ molecules of Cr, Ru and Os were tested too, unless a doubt says otherwise, but are taken as open shells only where all four functionals prefer that by 8 kJ/mol or more, since exact exchange favours it. Other singlet molecules are restricted and untested. r²SCAN has no exact exchange, and usually puts barriers too low. Spin–orbit coupling is left out, but for the levels of free O, OH and halogen atoms, which are from separate first-order PBE0 runs in our DFT code.", "CCSD(T)": "On restricted Hartree–Fock orbitals with a frozen core, in def2-TZVPP, plus MP2's change on going to def2-QZVPP. It isn't extrapolated to a complete basis. Transition metals' outer s and p shells, and the d shells of Ga to Br and In to I, are correlated in these valence bases with no counterpoise correction, which overbinds their saddles and complexes (by up to 26 kJ/mol, or 39%, in a few tests in MP2).", "thermal_terms": "Ideal gases at 1 bar, of rigid rotors with unscaled harmonic vibrations, each in one conformer. The entropy of modes under about 100 cm⁻¹ is damped by Grimme's formula. All the methods share these terms.", "rates": "Transition-state theory from the free reactants over each saddle, with Eckart's tunnelling. That is in series with their meeting, as hard spheres 5 Å across, and with the products' parting, by detailed balance with such a meeting (or for a single product, with its falling apart at kT/h). They're forward rates, in the limit of high pressure, with any complex in a steady state. An error of 10 kJ/mol changes one eightfold at 300 °C. The shared entropies' error can be tenfold too, and isn't in the spread."}, "known_errors": ["Against measurements on small molecules, ωB97M-V missed three of our five marks. Its reaction enthalpies are off by 7 kJ/mol on average (8%) in 27 cases with no transition metal, which passed, and by 20 (24%) in 14 with one, which missed. Its 16 rates of abstraction are off threefold on average, which passed. Its 12 other rates are off twentyfold, and their changes between like cases by 106%, which missed. The worst are its only two of transition metals: Ti(NMe2)4 with NH3 is ten million times too slow, for no known reason, and Fe(CO)4 with H2, which changes spin, 20,000 times too fast. Its 20 activation energies are off by 7 kJ/mol (42%), which missed. In that order CCSD(T), which lacks that Ti case, is off by 6%, 16%, elevenfold, eightfold and 21%. Four more cases have no calculated rate. Nearly all the rates are of silanes and germanes, and none is of Mo, W, Ru, Rh or Ir, nor of an exchange between centres, a silylation, an addition to an oxo or a transfer of O.", "In 47 random cases with a rate, most of them small, a separate search from other random starts gave one over ten times higher in 1 (2%), by 300,000 times, and over ten times lower in 2.", "DFT refines only the potential's lowest saddle for a stage, unless that fails. "], "molecules": {"SiH3N(CH3)2": {"spin": "singlet", "reacting_bonds": ["Si–N 1.72 Å, order 1.11"], "charges_e": ["Si +0.34"], "dipole_D": 1.06, "symmetry_number": 1}, "HBr": {"spin": "singlet", "reacting_bonds": ["H–Br 1.42 Å, order 0.99"], "dipole_D": 0.95, "symmetry_number": 1}, "SiH3Br": {"spin": "singlet", "reacting_bonds": ["Si–Br 2.21 Å, order 1.13"], "charges_e": ["Si +0.31"], "dipole_D": 1.37, "symmetry_number": 3}, "HN(CH3)2": {"spin": "singlet", "reacting_bonds": ["H–N 1.01 Å, order 0.98"], "dipole_D": 1.07, "symmetry_number": 1}}, "reaction_enthalpy_at_298_K_kJ_mol": {"ωB97M-V": -36.2, "PW6B95-D3(BJ)": -39.4, "PBE0-D3(BJ)": -40.8, "r²SCAN-D4": -39.0, "CCSD(T)": -35.6, "range": "5.2 kJ/mol, 14% of their mean size", "signs": "agree"}, "of_which_zero_point_kJ_mol": 12.8, "reaction_entropy_at_298_K_J_mol_K": 8.2, "ωB97M-V_reaction_free_energy_at_1_bar_kJ_mol": {"100 °C": -39.4, "200 °C": -40.2, "300 °C": -40.8, "400 °C": -41.3}, "paths": [{"whole_spin": "singlet", "tries": 64, "path": "The lowest found. A lower one may exist.", "stages": [{"no_barrier": "On the potential the free reactants can fall together into the products' complex with no barrier. ωB97X-D3(BJ) single points at 22 places on that approach, from +1 to -56 kJ/mol over those molecules in their lowest spins, show none over 4 kJ/mol, though one between two of them wouldn't show, and that functional and basis tend to bind more than ωB97M-V does."}]}], "rates": {"no_saddle": "The methods enter only by the reaction's free energy, so their agreement says nothing of the rate's error.", "°C": [100, 200, 300, 400], "log10_rate_constant_cm3_per_molecule_and_s": {"hard spheres": [-9.5, -9.4, -9.4, -9.3]}, "ωB97M-V_log10_chance_per_collision": [0.0, 0.0, 0.0, 0.0], "ωB97M-V_limited_at_300_°C_by": "the reactants' meeting, so this is only a ceiling, and the need to line up can make the real rate far lower"}, "run_times": ["search over shapes, conformers and spins, with the learned potential OrbMol-v2, 4 runs (2 to 13 atoms): 14 to 25 s each on 4 vCPUs (AMD EPYC).", "ωB97X-D3(BJ) relaxations and vibrations, and single points in four functionals, in PySCF, 4 runs (2 to 13 atoms): 10 to 245 s each on 4 vCPUs (AMD EPYC).", "search for a reaction's path, with the learned potential OrbMol-v2 (15 atoms): 500 s on 16 vCPUs (AMD EPYC).", "ωB97X-D3(BJ) single points along a path, in PySCF (15 atoms): 98 s on 8 vCPUs (AMD EPYC).", "CCSD(T) in a triple-zeta basis, and MP2 in that and a quadruple-zeta one, in PySCF (13 atoms): 349 s on 8 vCPUs (AMD EPYC).", "CCSD(T) in a triple-zeta basis, and MP2 in that and a quadruple-zeta one, in PySCF, 3 runs (2 to 10 atoms): 6 to 91 s each on 4 vCPUs (AMD EPYC)."]}